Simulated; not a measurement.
{"formula": "Li2B2S7", "space_group": "C2/c", "property": "band gap", "method": {"name": "HSE06, without phonons or spin–orbit coupling, but for the values that name the coupling", "program": "dft", "known_error": "In our tests on 150 semiconductors to which it gave 1 to 4 eV, HSE06 missed the measured gap by 0.3 eV on average, and was up to about 1 eV too narrow in ionic ones."}, "notes": ["HSE06's band edges were sought on its k-mesh, at points where the ground state's bands lie at or near their edges, and where its own levels pointed to a narrower gap. So a place that symmetry doesn't fix is usually taken from those bands, and is only rough.", "Coordinates of k are in the reciprocal axes of the conventional cell."], "structure": {"cell": {"a": 13.442, "b": 6.164, "c": 11.885, "beta": 121}, "sites": [["Li", "8f", 0.1239, 0.2317, 0.1197], ["B", "8f", 0.1193, 0.1872, 0.3579], ["S", "4e", 0, 0.9852, 0.25], ["S", "8f", 0.087, 0.4675, 0.2805], ["S", "8f", 0.1189, 0.1742, 0.5187], ["S", "8f", 0.243, 0.4076, 0.6384]], "relaxed_in": "r²SCAN", "starting_structure": "a guess, made by putting other elements into another crystal's structure, and relaxing or resizing it with learned potentials"}, "values": {"band_gap_eV": 3.23, "gap_type": "indirect", "valence_top_at": "near k = (0.37, 0, −0.66)", "conduction_bottom_at": "near k = (0, 0.58, 0)", "least_direct_gap_eV": 3.39, "least_direct_gap_at": "near k = (0, 0.58, 0)", "band_gap_with_spin_orbit_eV": 3.23}, "ground_state": {"method": "r²SCAN", "program": "dft", "energy_above_hull_meV_per_atom": 55, "band_gap_eV": 2.42, "magnetic_order": "none"}, "notes_on_the_results": {"notes": ["Spin–orbit coupling doesn't change the gap in r²SCAN on this structure, and so is taken not to change HSE06's."]}, "run_times": {"this_property": ["HSE06 single point with band energies (22 atoms, 24 k-points, bands at 7 k-points): 33 s on 16 vCPUs (Intel Xeon).", "r²SCAN+SOC single point with band energies (22 atoms, 24 k-points, with a search for the band edges over many further k-points): 31 s on 16 vCPUs (Intel Xeon).", "Together these used 17 vCPU-minutes.", "Of these, the runs added for a study of the band edges with spin–orbit coupling (methods run: r²SCAN+SOC) used 8.3 vCPU-minutes.", "A calculation may also rest on runs that weren't added for it."]}}